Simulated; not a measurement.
{"property": "nucleation of a metal on a surface: a small cluster, flat against heaped", "metal": "Mo", "atoms": 3, "substrate": "monolayer MoS₂", "series": ["Mo clusters on monolayer MoS₂, by the number of atoms", "Clusters of 3 atoms on monolayer MoS₂, by the metal", "Clusters of 3 Mo atoms, by the substrate"], "slab": "It's one free-standing layer. Its cell has 48 atoms.", "method": "Plane-wave PAW DFT, with a dipole correction, a 2×2 k-mesh and 0.03 eV of Gaussian smearing, from which the energies are extrapolated to none. r²SCAN+rVV10 (cutoff 450 eV) chose the structures. PBEsol (420 eV) and rev-vdW-DF2 (420 eV) relaxed those again wherever they give a value, with no wider search. Each of these has its own lattice constant. In the DFT code each final energy had a search for lower electronic states with collinear spins, which doesn't try every magnetic order. There is no spin–orbit, zero-point or thermal term, and no vibrations were calculated. The free atom is in each method's lowest state, which needn't be the real atom's.", "search": "The learned potentials PET-MAD-S v1.6.0 and PET-OMat-S v1.0.0 (with D3) and a third one relaxed 370 random, grown and altered starts, and any that split or came within 4.3 Å of its periodic image was dropped. r²SCAN+rVV10 at 450 eV on a 1×1 k-mesh shifted off Γ began to relax 16 of their low structures, and went on with 7, of which 3 had the full settings. A potential also chose some of the relaxations' steps, but every structure here ends on DFT's own forces (at most 0.06 eV/Å, or 0.08 in the other relaxed methods).", "definitions": "A cluster is heaped if an atom sits on top of others, or stands over 1.2 Å above one and clearly further from the slab, so an upright one counts. Any other is called flat, and can be tilted, puckered or even three-dimensional. Either may be a saddle. One under which a bond of the slab has parted counts apart, as reacted. Reactions, alloying and defects weren't searched for. But for their difference, the energies are of the lower of flat and heaped, and a positive binding is a gain.", "known_errors": "This method missed our own marks against measurements. In r²SCAN+rVV10, dimers' binding on metals had a median error of 47% (0.09 eV; always guessing the measured median gives 34%), too strong in 6 of 14, with the right sign in 10 of 11 changes over 0.1 eV. Lone atoms' binding, nearly all on metals, had a median error of 26% (0.53 eV; always guessing the measured median gives 15%), too strong in 21 of 26, with the right sign in 48 of 62 changes over 0.1 eV. Whether the flat cluster of six is the lower gave the observed wetting in 50 of 59 pairs, and wrongly said 'wets' in 9 and 'does not wet' in 0, while guessing that metals alone are wetted gets 50. No nitride, silica or passivated face was among these. A search of twice the effort from another seed, on 25 random pairs of this sort, ended over 0.1 eV lower for 8 of 129 structures and as much higher for 1 (by at most 1.2 eV, or 11% of that one's binding against free atoms). It found 6 forms that the first hadn't, and missed 3. With a denser mesh (and a metal one layer thicker) or a wider sheet, the binding per atom of 12 clusters of four against free atoms moved by at most 0.09 eV (2%). Heaped less flat moved by at most 0.11 eV (10% of its mean size), but for one case whose new search missed the lowest heap, by 2.0 eV.", "doubts": ["Some of these results are doubtful; see the notes after them."], "note": "Its flat form's atoms differ in height by 1.0 Å, so that form isn't a level layer.", "energies_eV": {"heaped less flat, for the whole cluster (positive if flat is lower)": {"r²SCAN+rVV10": 0.32, "PBEsol": 0.29, "rev-vdW-DF2": 0.14}, "binding per atom, against lone adatoms": {"r²SCAN+rVV10": 1.41}, "binding of the last atom, against a lone adatom": {"r²SCAN+rVV10": 2.41}, "energy per atom over the bulk metal": {"r²SCAN+rVV10": 3.42, "PBEsol": 3.39, "rev-vdW-DF2": 3.28}, "binding per atom, against free atoms": {"r²SCAN+rVV10": 2.56, "PBEsol": 3.73, "rev-vdW-DF2": 3.48}}, "agreement_on_the_sign": {"heaped less flat, for the whole cluster (positive if flat is lower)": "all 3 methods agree", "binding per atom, against lone adatoms": "all 3 methods agree"}, "structures_in_r²SCAN+rVV10": {"surface_cell_ang": [[12.69, 0.0], [6.34, 10.99]], "flat": {"shape": "planar", "raised_atoms": 0, "distances_between_neighbours_ang": [2.09, 2.43, 2.57], "each_atom's_nearest_in_the_slab_ang": ["S 2.42, S 2.63", "S 2.46", "S 2.28, S 2.32, S 2.41"], "heights_over_the_clean_slab's_highest_atom_but_H_ang": [1.99, 2.37, 1.42], "largest_move_of_a_slab_atom_but_H_ang": 0.21, "bader_charge_e": 1.45, "atoms'_Hirshfeld_moments_muB": [0.6, -0.2, 0.9], "moment_of_the_cell_muB": 2.0, "highest_filled_and_lowest_empty_level_on_the_mesh_from_the_vacuum_eV": [-4.37, -3.96], "binding_within_the_cluster_lifted_off_and_frozen_eV": 3.99, "binding_of_that_frozen_cluster_to_the_slab_eV": 3.7, "distance_to_its_periodic_image_ang": 10.3, "atoms_from_its_middle_ang": ["Mo 1.31 0.22 0.07", "Mo -0.22 -1.14 0.44", "Mo -1.09 0.92 -0.51"], "nearest_slab_atoms_ang": ["S 0.52 1.94 -1.76", "S -1.23 -1.00 -1.80", "S -2.81 1.88 -1.89", "S 2.02 -0.91 -1.95", "Mo -1.17 0.96 -3.46"]}, "heaped": {"shape": "planar", "raised_atoms": 1, "distances_between_neighbours_ang": [2.07, 2.38, 2.45], "each_atom's_nearest_in_the_slab_ang": ["S 2.34, S 2.42, S 2.42", "S 4.00", "S 2.57"], "heights_over_the_clean_slab's_highest_atom_but_H_ang": [1.52, 3.85, 2.63], "largest_move_of_a_slab_atom_but_H_ang": 0.14, "bader_charge_e": 0.96, "atoms'_Hirshfeld_moments_muB": [0.9, -0.8, 0.8], "moment_of_the_cell_muB": 2.0, "highest_filled_and_lowest_empty_level_on_the_mesh_from_the_vacuum_eV": [-4.22, -3.83], "binding_within_the_cluster_lifted_off_and_frozen_eV": 4.05, "binding_of_that_frozen_cluster_to_the_slab_eV": 3.32, "distance_to_its_periodic_image_ang": 10.9, "atoms_from_its_middle_ang": ["Mo 0.00 0.90 -1.14", "Mo 0.00 0.39 1.18", "Mo 0.00 -1.29 -0.04"], "nearest_slab_atoms_ang": ["S 0.00 -0.95 -2.59", "S 1.63 1.93 -2.62", "S -1.62 1.93 -2.62", "Mo 0.00 0.99 -4.21"]}}, "lone_adatom": {"binding_against_the_free_atom_eV": {"r²SCAN+rVV10": 1.16}, "in_r²SCAN+rVV10": {"each_atom's_nearest_in_the_slab_ang": ["S 2.27, S 2.36, S 2.36"], "heights_over_the_clean_slab's_highest_atom_but_H_ang": [1.3], "largest_move_of_a_slab_atom_but_H_ang": 0.42, "bader_charge_e": 0.91, "atoms'_Hirshfeld_moments_muB": [2.9], "moment_of_the_cell_muB": 4.0, "highest_filled_and_lowest_empty_level_on_the_mesh_from_the_vacuum_eV": [-4.47, -3.86]}}, "free_atom's_unpaired_electrons": {"r²SCAN+rVV10": 6.0, "PBEsol": 6.0, "rev-vdW-DF2": 6.0, "HSE06+D3(BJ)": 6.0}, "bulk_metal_cohesive_energy_eV": {"r²SCAN+rVV10": 5.99, "PBEsol": 7.12, "rev-vdW-DF2": 6.76}, "clean_slab_in_r²SCAN+rVV10": {"band_edges_from_the_vacuum_on_a_3x3_mesh_through_Gamma_eV": [-6.16, -4.39]}, "other_runs": "Those of the lone adatom, the clean slab and the other references are in this pair's record of two atoms, and each smaller cluster's in its own.", "notes_on_the_results": {"doubts": ["With 2 Mo a reacted structure lies lower in r²SCAN+rVV10, so the intact ones that the energies use are only metastable."]}, "run_times": ["relaxations with a learned potential, and not DFT, 4 runs (51 atoms): 1 to 10 s each on one shared H100.", "search for a cluster's structures on the learned potential PET-MAD-S v1.6.0 (51 atoms): 221 s on 8 vCPUs (AMD EPYC).", "search for a cluster's structures on the learned potential PET-OMat-S v1.0.0 (51 atoms): 171 s on 8 vCPUs (AMD EPYC).", "r²SCAN+rVV10 points of a first look at a cluster, in the DFT code, 10 runs (51 atoms): 143 to 331 s each on 8 vCPUs (AMD EPYC).", "r²SCAN+rVV10 points of a first look at a cluster (first steps chosen on PET-MAD-S v1.6.0, corrected to them), in the DFT code, 4 runs (51 atoms): 219 to 444 s each on 8 vCPUs (AMD EPYC).", "r²SCAN+rVV10 points of a first look at a cluster (first steps chosen on PET-OMat-S v1.0.0, corrected to them), in the DFT code, 2 runs (51 atoms): 157 to 251 s each on 8 vCPUs (AMD EPYC).", "r²SCAN+rVV10 points that relax a cluster (first steps chosen on PET-OMat-S v1.0.0, corrected to them), in the DFT code, 2 runs (51 atoms): 38 to 233 s each on 8 vCPUs (AMD EPYC).", "r²SCAN+rVV10 points that relax a cluster, in the DFT code, 3 runs (51 atoms): 120 to 345 s each on 8 vCPUs (AMD EPYC).", "r²SCAN+rVV10 points that relax a cluster (first steps chosen on PET-MAD-S v1.6.0, corrected to them), in the DFT code, 2 runs (51 atoms): 237 to 281 s each on 8 vCPUs (AMD EPYC).", "r²SCAN+rVV10 points that relax a cluster, with the search for lower states (first steps chosen on PET-OMat-S v1.0.0, corrected to them), in the DFT code (51 atoms): 307 s on 16 vCPUs (AMD EPYC).", "r²SCAN+rVV10 points that relax a cluster, with the search for lower states, in the DFT code (51 atoms): 562 s on 16 vCPUs (AMD EPYC).", "r²SCAN+rVV10 points that relax a cluster, with the search for lower states (first steps chosen on PET-MAD-S v1.6.0, corrected to them), in the DFT code (51 atoms): 573 s on 16 vCPUs (AMD EPYC).", "PBEsol points that relax a cluster, with the search for lower states (first steps chosen on PET-OMat-S v1.0.0, corrected to them), in the DFT code (51 atoms): 220 s on 16 vCPUs (AMD EPYC).", "rev-vdW-DF2 points that relax a cluster, with the search for lower states (first steps chosen on PET-OMat-S v1.0.0, corrected to them), in the DFT code (51 atoms): 255 s on 16 vCPUs (AMD EPYC).", "r²SCAN+rVV10 single points of a cluster lifted off its slab, with the search for lower states, in the DFT code, 2 runs (3 atoms): 89 to 100 s each on 8 vCPUs (AMD EPYC).", "PBEsol points that relax a cluster, with the search for lower states, in the DFT code (51 atoms): 242 s on 16 vCPUs (AMD EPYC).", "rev-vdW-DF2 points that relax a cluster, with the search for lower states, in the DFT code (51 atoms): 246 s on 16 vCPUs (AMD EPYC)."]}